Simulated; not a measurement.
{"material": "Pbcm PbO(100) on R-3m CdCN₂(01-12)", "family": "junctions of semiconductors and insulators", "design": {"substrate": "CdCN2", "film": "PbO", "fit": 1}, "method": "One abrupt interface between two stoichiometric slabs in vacuum, at 0 K, with the film strained to the substrate. Indices are on the axes of each space group's standard setting. Each crystal was relaxed beforehand in r²SCAN+rVV10 in VASP. The learned potential PET-MAD ranked its faces and endings, and with D3 chose the arrangement, and but for magnetic metals and some other magnets set the film's thinning and inner displacements and each slab's far face, which DFT holds as they are. r²SCAN+rVV10 in our DFT code (PAW, 480 eV, dipole correction) relaxed up to 6 Å on each side of the interface, and the same atoms of each slab alone, for up to three pairs of endings. The values are those of the pair with the highest work of separation less the cost of its two cuts, which is the potential's less what the bare slabs gain in DFT. Band edges are those of the unstrained bulk crystals in HSE06, plus any spin–orbit shift from r²SCAN in VASP, lined up by the atoms' potentials in each slab's middle, and followed to the interface along any field there.", "check_against_measurements": {"summary": "The valence offsets were compared with published measurements on 103 pairs, whatever face was measured, and the conduction offsets on 40, many of them derived from measured gaps. They were 0.91 and 0.93 eV off (root mean square). Half of the valence offsets were within 0.38 eV, but 19 missed by over 1 eV, and the worst by 3.9 eV. Sorted afterwards, those with a face that is said to be made neutral by a partly filled plane, or with a warning of a field, did no better than predicting no change, and those with a gap of over 6 eV were about 1.2 eV off. The work and the dipole are unchecked. About a fifth of the library was added after this comparison: most of its magnets, ordered alloys and semimetals, every crystal of over 24 atoms, and those with Pr, Nd or a noble gas.", "properties": {"valence offset": {"bar": "missed, with a mean error in a change of 0.92 eV, against a bar of 0.35 and 1.76 for predicting no change", "least_change_taken_as_resolved": "0.95 eV"}, "conduction offset": {"bar": "missed, with a mean error in a change of 0.70 eV, against a bar of 0.35 and 1.42 for predicting no change", "least_change_taken_as_resolved": "0.95 eV"}}}, "known_limit": "Our DFT code often warns that a k-mesh, which is shifted off Γ, lacks the crystal's symmetry. For 107 bulk crystals with that warning, the HSE06 gaps were within 0.1 eV of VASP's. Its effect on the slabs is untested.", "warnings": ["Nothing tests how far the two crystals would react in time, or whether this interface could be grown. Other faces, endings or oxygen contents can give very different values."], "substrate": {"formula": "CdCN2", "space_group": "R-3m", "lattice_lengths_A": [3.533, 3.533, 14.586], "face": "(01-12)", "cells_in_the_ending": 1, "outer_planes_before_relaxing": "N, CdC at 0.5 Å, N at 1.0 Å, N at 2.8 Å", "on_the_relaxed_bare_face": "each element's outermost atom lies at a depth of 0.0 Å for N, 0.3 Å for C and 0.4 Å for Cd", "hse06_gap_eV": 3.6, "r2scan_rvv10_gap_without_spin_orbit_coupling_eV": 2.73, "spin_orbit_coupling_included": true, "bare_ionisation_energy_eV": 5.7, "bare_electron_affinity_eV": 2.11}, "film": {"formula": "PbO", "space_group": "Pbcm", "lattice_lengths_A": [5.915, 5.502, 4.724], "face": "(100)", "cells_in_the_ending": 1, "outer_planes_before_relaxing": "Pb₂, O₂ at 0.6 Å, O₂ at 2.2 Å, Pb₂ at 2.7 Å", "on_the_relaxed_bare_face": "each element's outermost atom lies at a depth of 0.0 Å for Pb and 0.6 Å for O", "note": "The lattice lengths are the unstrained crystal's, and the bare levels the strained film's.", "hse06_gap_eV": 2.9, "r2scan_rvv10_gap_without_spin_orbit_coupling_eV": 2.45, "spin_orbit_coupling_included": true, "bare_ionisation_energy_eV": 5.43, "bare_electron_affinity_eV": 2.53}, "fit": "3 cells of PbO(100) on 4 of CdCN₂(01-12), with [010] along [01-1-1], in 74.5 Å² and 208 atoms; the film is strained by −0.3% and −4.2% in the plane and +1.2% along its normal", "values": {"valence_offset_eV": 0.06, "conduction_offset_eV": -0.64, "work_of_separation_J_per_m2": 0.43, "shortest_distance_across_A": 3.16, "interface_dipole_eV": -0.22, "alignment": "between types I and II, as the two valence edges are nearly level"}, "standard_errors": {}, "definitions": {"valence_offset_eV": "The film's valence edge less the substrate's.", "conduction_offset_eV": "The film's conduction edge less the substrate's.", "work_of_separation_J_per_m2": "The energy to part the interface into two relaxed slabs, with the film still strained.", "shortest_distance_across_A": "The shortest distance between an atom of the substrate and one of the film.", "interface_dipole_eV": "How far joining raises the film's levels against the substrate's, from where a common vacuum level puts them."}, "search": ["the learned potential PET-MAD, with D3's dispersion, relaxed 32 placings, and has a work of separation of 0.42 J/m² for this one", "CdCN₂ ends, before relaxing and in one cell of its face, in N, CdC at 0.5 Å, N at 1.0 Å, N at 2.8 Å", "PbO ends, before relaxing and in one cell of its face, in Pb₂, O₂ at 0.6 Å, O₂ at 2.2 Å, Pb₂ at 2.7 Å"], "other_endings": [], "bonding": "shortest distance across 3.16 Å (Pb–N, the film's atom first); contacts within 1.17 times their covalent radii and 0.7 Å of both atoms' shortest: Pb–Cd 1.3 per nm² at 3.20 Å", "structure": {"cell_A": [[0.0, 5.273, 0.0], [-14.131, 0.0, 0.0], [0.0, 0.0, 56.0]], "symbols": "N Cd C N N Cd C N N Cd C N N Cd C N N Cd C N N Cd C N N Cd C N N Cd C N N Cd C N N Cd C N N Cd C N N Cd C N N Cd C N N Cd C N N Cd C N N Cd C N N Cd C N N Cd C N N Cd C N N Cd C N N Cd C N N Cd C N N Cd C N N Cd C N N Cd C N N Cd C N N Cd C N N Cd C N Pb Pb O O O O Pb Pb Pb Pb O O O O Pb Pb Pb Pb O O O O Pb Pb Pb Pb O O O O Pb Pb Pb Pb O O O O Pb Pb Pb Pb O O O O Pb Pb Pb Pb O O O O Pb Pb Pb Pb O O O O Pb Pb Pb Pb O O O O Pb Pb Pb Pb O O O O Pb Pb Pb Pb O O O O Pb Pb Pb Pb O O O O Pb Pb", "substrate_atoms": 112, "positions_from_the_learned_potential_A": [[-8.83, 1.88, 7.45], [-10.6, 3.27, 7.85], [-8.83, 0.7, 7.76], [-8.83, 4.78, 8.1], [-7.07, 3.13, 10.2], [-8.83, 4.62, 10.54], [-10.6, 1.98, 10.61], [-10.6, 0.82, 11.01], [-8.83, 4.31, 12.9], [-10.6, 0.54, 13.37], [-8.83, 3.17, 13.37], [-8.83, 2.04, 13.85], [-7.07, 0.22, 15.72], [-8.83, 1.72, 16.19], [-10.6, 4.36, 16.19], [-10.6, 3.22, 16.67], [-8.83, 1.4, 18.54], [-10.6, 2.91, 19.02], [-8.83, 0.27, 19.02], [-8.83, 4.41, 19.49], [-7.06, 2.62, 21.39], [-8.83, 4.1, 21.82], [-10.6, 1.47, 21.81], [-10.6, 0.32, 22.22], [-8.83, 3.87, 24.27], [-10.6, 0.14, 24.55], [-8.83, 2.69, 24.63], [-8.84, 1.52, 24.98], [-5.3, 1.88, 7.45], [-7.06, 3.27, 7.85], [-5.3, 0.7, 7.76], [-5.3, 4.78, 8.1], [-3.53, 3.13, 10.2], [-5.3, 4.62, 10.54], [-7.07, 1.98, 10.61], [-7.06, 0.82, 11.01], [-5.3, 4.31, 12.9], [-7.07, 0.54, 13.37], [-5.3, 3.17, 13.37], [-5.3, 2.04, 13.85], [-3.53, 0.22, 15.72], [-5.3, 1.72, 16.19], [-7.07, 4.36, 16.19], [-7.07, 3.22, 16.67], [-5.3, 1.4, 18.54], [-7.07, 2.91, 19.02], [-5.3, 0.27, 19.02], [-5.3, 4.41, 19.49], [-3.52, 2.63, 21.4], [-5.3, 4.1, 21.82], [-7.06, 1.47, 21.81], [-7.06, 0.32, 22.23], [-5.29, 3.87, 24.28], [-7.06, 0.1, 24.57], [-5.29, 2.69, 24.63], [-5.28, 1.52, 24.99], [-1.76, 1.88, 7.45], [-3.53, 3.27, 7.85], [-1.76, 0.7, 7.76], [-1.76, 4.78, 8.1], [-0.0, 3.13, 10.2], [-1.77, 4.62, 10.54], [-3.53, 1.98, 10.61], [-3.53, 0.82, 11.01], [-1.77, 4.31, 12.9], [-3.53, 0.54, 13.37], [-1.77, 3.17, 13.37], [-1.77, 2.04, 13.85], [-0.0, 0.22, 15.72], [-1.77, 1.72, 16.19], [-3.53, 4.36, 16.19], [-3.53, 3.22, 16.67], [-1.77, 1.4, 18.54], [-3.53, 2.91, 19.02], [-1.77, 0.27, 19.02], [-1.77, 4.41, 19.49], [-14.13, 2.63, 21.4], [-1.77, 4.11, 21.83], [-3.52, 1.47, 21.81], [-3.53, 0.32, 22.22], [-1.76, 3.93, 24.33], [-3.53, 0.13, 24.55], [-1.76, 2.75, 24.67], [-1.75, 1.57, 25.0], [-12.36, 1.88, 7.45], [-14.13, 3.27, 7.85], [-12.36, 0.7, 7.76], [-12.36, 4.78, 8.1], [-10.6, 3.13, 10.2], [-12.37, 4.62, 10.54], [-0.0, 1.98, 10.61], [-14.13, 0.82, 11.01], [-12.36, 4.31, 12.9], [0.0, 0.54, 13.37], [-12.36, 3.17, 13.37], [-12.36, 2.04, 13.85], [-10.6, 0.22, 15.72], [-12.36, 1.72, 16.19], [0.0, 4.36, 16.19], [-14.13, 3.22, 16.67], [-12.36, 1.4, 18.54], [0.0, 2.91, 19.02], [-12.36, 0.27, 19.02], [-12.36, 4.41, 19.49], [-10.61, 2.63, 21.39], [-12.37, 4.11, 21.83], [-14.13, 1.48, 21.81], [-14.13, 0.32, 22.22], [-12.37, 3.94, 24.33], [-14.13, 0.17, 24.56], [-12.37, 2.75, 24.67], [-12.37, 1.58, 25.0], [-11.78, 2.96, 48.55], [-9.42, 0.28, 48.55], [-11.77, 5.15, 47.98], [-9.42, 3.37, 47.98], [-9.42, 0.74, 46.37], [-11.77, 2.51, 46.37], [-9.42, 2.92, 45.79], [-11.78, 0.33, 45.79], [-11.79, 2.97, 42.57], [-9.43, 0.3, 42.57], [-11.79, 5.15, 41.99], [-9.43, 3.39, 41.99], [-9.43, 0.75, 40.38], [-11.78, 2.52, 40.38], [-9.43, 2.93, 39.8], [-11.78, 0.33, 39.8], [-11.79, 2.97, 36.58], [-9.43, 0.3, 36.58], [-11.79, 5.15, 36.0], [-9.43, 3.39, 36.0], [-9.43, 0.75, 34.39], [-11.78, 2.52, 34.39], [-9.43, 2.93, 33.81], [-11.78, 0.33, 33.81], [-11.79, 2.92, 30.59], [-9.42, 0.25, 30.6], [-11.76, 5.1, 30.02], [-9.41, 3.34, 30.06], [-9.38, 0.71, 28.42], [-11.78, 2.44, 28.42], [-9.43, 2.9, 27.85], [-11.75, 0.27, 27.82], [-2.36, 2.96, 48.55], [-0.0, 0.28, 48.55], [-2.35, 5.15, 47.98], [-14.13, 3.37, 47.98], [-0.0, 0.74, 46.37], [-2.35, 2.51, 46.37], [-14.13, 2.92, 45.79], [-2.36, 0.33, 45.79], [-2.36, 2.97, 42.57], [-0.01, 0.3, 42.57], [-2.37, 5.15, 41.99], [-0.01, 3.39, 41.99], [-0.01, 0.75, 40.38], [-2.36, 2.52, 40.38], [-0.01, 2.93, 39.8], [-2.36, 0.33, 39.8], [-2.36, 2.97, 36.58], [-0.01, 0.3, 36.58], [-2.37, 5.15, 36.0], [-0.01, 3.39, 36.0], [-0.01, 0.75, 34.39], [-2.36, 2.52, 34.39], [-0.01, 2.93, 33.81], [-2.36, 0.33, 33.81], [-2.34, 2.92, 30.59], [-14.13, 0.25, 30.54], [-2.34, 5.1, 30.02], [-14.12, 3.34, 30.0], [-14.11, 0.66, 28.33], [-2.33, 2.44, 28.42], [-14.13, 2.87, 27.79], [-2.38, 0.28, 27.83], [-7.07, 2.96, 48.55], [-4.71, 0.28, 48.55], [-7.06, 5.15, 47.98], [-4.71, 3.37, 47.98], [-4.71, 0.74, 46.37], [-7.06, 2.51, 46.37], [-4.71, 2.92, 45.79], [-7.07, 0.33, 45.79], [-7.08, 2.97, 42.57], [-4.72, 0.3, 42.57], [-7.08, 5.15, 41.99], [-4.72, 3.39, 41.99], [-4.72, 0.75, 40.38], [-7.07, 2.52, 40.38], [-4.72, 2.93, 39.8], [-7.07, 0.33, 39.8], [-7.08, 2.97, 36.58], [-4.72, 0.3, 36.58], [-7.08, 5.15, 36.0], [-4.72, 3.39, 36.0], [-4.72, 0.75, 34.39], [-7.07, 2.52, 34.39], [-4.72, 2.93, 33.81], [-7.07, 0.33, 33.81], [-7.06, 2.93, 30.58], [-4.7, 0.25, 30.6], [-7.05, 5.11, 30.01], [-4.69, 3.34, 30.06], [-4.72, 0.71, 28.42], [-7.05, 2.48, 28.4], [-4.69, 2.9, 27.85], [-7.06, 0.31, 27.83]], "relaxed_positions_A": [[-8.83, 1.88, 7.45], [-10.6, 3.27, 7.85], [-8.83, 0.7, 7.76], [-8.83, 4.78, 8.1], [-7.07, 3.13, 10.2], [-8.83, 4.62, 10.54], [-10.6, 1.98, 10.61], [-10.6, 0.82, 11.01], [-8.83, 4.31, 12.9], [-10.6, 0.54, 13.37], [-8.83, 3.17, 13.37], [-8.83, 2.04, 13.85], [-7.07, 0.22, 15.72], [-8.83, 1.72, 16.19], [-10.6, 4.36, 16.19], [-10.6, 3.22, 16.67], [-8.83, 1.4, 18.54], [-10.6, 2.91, 19.02], [-8.83, 0.27, 19.02], [-8.83, 4.41, 19.49], [-7.07, 2.59, 21.36], [-8.83, 4.09, 21.84], [-10.6, 1.46, 21.8], [-10.6, 0.31, 22.24], [-8.83, 3.83, 24.22], [-10.6, 0.09, 24.58], [-8.84, 2.64, 24.58], [-8.85, 1.48, 24.96], [-5.3, 1.88, 7.45], [-7.06, 3.27, 7.85], [-5.3, 0.7, 7.76], [-5.3, 4.78, 8.1], [-3.53, 3.13, 10.2], [-5.3, 4.62, 10.54], [-7.07, 1.98, 10.61], [-7.06, 0.82, 11.01], [-5.3, 4.31, 12.9], [-7.07, 0.54, 13.37], [-5.3, 3.17, 13.37], [-5.3, 2.04, 13.85], [-3.53, 0.22, 15.72], [-5.3, 1.72, 16.19], [-7.07, 4.36, 16.19], [-7.07, 3.22, 16.67], [-5.3, 1.4, 18.54], [-7.07, 2.91, 19.02], [-5.3, 0.27, 19.02], [-5.3, 4.41, 19.49], [-3.53, 2.61, 21.37], [-5.3, 4.09, 21.84], [-7.07, 1.45, 21.81], [-7.07, 0.31, 22.26], [-5.3, 3.83, 24.22], [-7.06, 0.05, 24.61], [-5.29, 2.64, 24.58], [-5.28, 1.48, 24.96], [-1.76, 1.88, 7.45], [-3.53, 3.27, 7.85], [-1.76, 0.7, 7.76], [-1.76, 4.78, 8.1], [-0.0, 3.13, 10.2], [-1.77, 4.62, 10.54], [-3.53, 1.98, 10.61], [-3.53, 0.82, 11.01], [-1.77, 4.31, 12.9], [-3.53, 0.54, 13.37], [-1.77, 3.17, 13.37], [-1.77, 2.04, 13.85], [0.0, 0.22, 15.72], [-1.77, 1.72, 16.19], [-3.53, 4.36, 16.19], [-3.53, 3.22, 16.67], [-1.77, 1.4, 18.54], [-3.53, 2.91, 19.02], [-1.77, 0.27, 19.02], [-1.77, 4.41, 19.49], [-14.13, 2.62, 21.37], [-1.77, 4.1, 21.84], [-3.53, 1.46, 21.8], [-3.54, 0.31, 22.24], [-1.77, 3.9, 24.25], [-3.53, 0.09, 24.58], [-1.75, 2.71, 24.61], [-1.74, 1.55, 24.96], [-12.36, 1.88, 7.45], [-14.13, 3.27, 7.85], [-12.36, 0.7, 7.76], [-12.36, 4.78, 8.1], [-10.6, 3.13, 10.2], [-12.37, 4.62, 10.54], [-0.0, 1.98, 10.61], [-14.13, 0.82, 11.01], [-12.36, 4.31, 12.9], [0.0, 0.54, 13.37], [-12.36, 3.17, 13.37], [-12.36, 2.04, 13.85], [-10.6, 0.22, 15.72], [-12.36, 1.72, 16.19], [0.0, 4.36, 16.19], [-14.13, 3.22, 16.67], [-12.36, 1.4, 18.54], [0.0, 2.91, 19.02], [-12.36, 0.27, 19.02], [-12.36, 4.41, 19.49], [-10.6, 2.61, 21.37], [-12.36, 4.1, 21.84], [-14.13, 1.46, 21.8], [-14.13, 0.32, 22.23], [-12.36, 3.9, 24.25], [-14.13, 0.11, 24.57], [-12.38, 2.71, 24.61], [-12.39, 1.55, 24.96], [-11.76, 2.92, 48.53], [-9.41, 0.24, 48.53], [-11.76, 5.11, 47.95], [-9.4, 3.33, 47.95], [-9.41, 0.7, 46.34], [-11.76, 2.47, 46.34], [-9.4, 2.88, 45.77], [-11.76, 0.29, 45.77], [-11.77, 2.93, 42.54], [-9.42, 0.26, 42.54], [-11.77, 5.11, 41.96], [-9.41, 3.35, 41.96], [-9.41, 0.71, 40.35], [-11.77, 2.48, 40.35], [-9.41, 2.89, 39.77], [-11.77, 0.29, 39.77], [-11.77, 2.93, 36.56], [-9.42, 0.26, 36.56], [-11.77, 5.11, 35.98], [-9.41, 3.35, 35.98], [-9.41, 0.71, 34.37], [-11.77, 2.48, 34.37], [-9.41, 2.89, 33.79], [-11.77, 0.29, 33.79], [-11.78, 2.94, 30.54], [-9.41, 0.27, 30.56], [-11.77, 5.13, 29.96], [-9.42, 3.36, 29.99], [-9.39, 0.74, 28.39], [-11.78, 2.47, 28.37], [-9.43, 2.93, 27.79], [-11.73, 0.31, 27.79], [-2.34, 2.92, 48.53], [0.01, 0.24, 48.53], [-2.34, 5.11, 47.95], [-14.11, 3.33, 47.95], [0.02, 0.7, 46.34], [-2.34, 2.47, 46.34], [-14.11, 2.88, 45.77], [-2.34, 0.29, 45.77], [-2.35, 2.93, 42.54], [0.0, 0.26, 42.54], [-2.35, 5.11, 41.96], [0.01, 3.35, 41.96], [0.01, 0.71, 40.35], [-2.35, 2.48, 40.35], [0.01, 2.89, 39.77], [-2.35, 0.29, 39.77], [-2.35, 2.93, 36.56], [0.0, 0.26, 36.56], [-2.35, 5.11, 35.98], [0.01, 3.35, 35.98], [0.01, 0.71, 34.37], [-2.35, 2.48, 34.37], [0.01, 2.89, 33.79], [-2.35, 0.29, 33.79], [-2.33, 2.94, 30.54], [-14.12, 0.26, 30.49], [-2.35, 5.13, 29.97], [-14.12, 3.35, 29.92], [-14.12, 0.69, 28.28], [-2.33, 2.47, 28.37], [-14.12, 2.89, 27.73], [-2.38, 0.3, 27.79], [-7.05, 2.92, 48.53], [-4.7, 0.24, 48.53], [-7.05, 5.11, 47.95], [-4.69, 3.33, 47.95], [-4.69, 0.7, 46.34], [-7.05, 2.47, 46.34], [-4.69, 2.88, 45.77], [-7.05, 0.29, 45.77], [-7.06, 2.93, 42.54], [-4.71, 0.26, 42.54], [-7.06, 5.11, 41.96], [-4.7, 3.35, 41.96], [-4.7, 0.71, 40.35], [-7.06, 2.48, 40.35], [-4.7, 2.89, 39.77], [-7.06, 0.29, 39.77], [-7.06, 2.93, 36.56], [-4.71, 0.26, 36.56], [-7.06, 5.11, 35.98], [-4.7, 3.35, 35.98], [-4.7, 0.71, 34.37], [-7.06, 2.48, 34.37], [-4.7, 2.89, 33.79], [-7.06, 0.29, 33.79], [-7.06, 2.95, 30.54], [-4.7, 0.27, 30.56], [-7.06, 5.14, 29.96], [-4.7, 3.36, 29.99], [-4.73, 0.74, 28.39], [-7.06, 2.52, 28.35], [-4.69, 2.93, 27.79], [-7.06, 0.35, 27.8]], "largest_force_eV_per_A": 0.031}, "run_times": ["structure search with the learned potential PET-MAD and D3 (208 atoms): 634 s on 16 vCPUs (AMD EPYC).", "r²SCAN+rVV10 potentials and edges of a bulk crystal in our DFT code, 2 runs (4 to 8 atoms): 3 to 4 s each on 16 vCPUs (AMD EPYC).", "HSE06 band edges of a bulk crystal in our DFT code, 2 runs (4 to 8 atoms): 5 to 6 s each on 16 vCPUs (AMD EPYC).", "r²SCAN+rVV10 relaxation of a slab in our DFT code, 3 runs (96 to 208 atoms): 92 to 735 s each on 16 vCPUs (AMD EPYC).", "r²SCAN+rVV10 single point of a slab in our DFT code, 3 runs (96 to 208 atoms): 60 to 285 s each on 16 vCPUs (AMD EPYC)."]}